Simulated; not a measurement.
{"formula": "OsOCl3", "space_group": "P4_2/mnm", "property": "a calculation that gave no result", "of": {"calculation": "magnetocrystalline anisotropy", "settings": {"functional": "r2SCAN", "self-consistent": false}}, "method": {"name": "magnetocrystalline anisotropy, for the crystal as relaxed in r²SCAN+rVV10", "program": "dft"}, "notes": ["The remaining notes are on the crystal's structure and ground state.", "Without a U, the gap in r²SCAN+rVV10 of a compound with moments on an open d shell can be several times too narrow.", "The magnetic orders were compared without spin–orbit coupling, which is strong on Os, and can change which is lowest.", "r²SCAN+rVV10 can choose the wrong magnetic order, or give one to a crystal that really has none."], "caution": "The crystal's structure or ground state is in some doubt; see the notes after the results.", "structure": {"cell": {"a": 10.562, "c": 3.703}, "sites": [["Os", "4f", 0.1225, 0.1225, 0], ["O", "4g", 0.3812, 0.6188, 0], ["Cl", "4g", 0.1084, 0.8916, 0], ["Cl", "8i", 0.1099, 0.3355, 0]], "relaxed_in": "r²SCAN+rVV10", "starting_structure": "a guess, made by putting other elements into another crystal's structure, and relaxing or resizing it with learned potentials"}, "ground_state": {"method": "r²SCAN+rVV10", "program": "dft", "energy_above_hull_meV_per_atom": 0, "magnetic_order": "antiferromagnetic"}, "notes_on_the_results": {"notes": ["The anisotropy is not settled, since the spins' response to spin–orbit coupling could not be solved in second variation. Self-consistent runs, which don't need that response, weren't made.", "The remaining notes are on the crystal's structure and ground state.", "In its magnetic order, a distortion shifts atoms by up to 0.03 Å, which is averaged out in the structure that is given.", "The ground state's band edges weren't searched for again with spin–orbit coupling, so its gap with that may be too wide."]}, "run_times": {"this_calculation": ["r²SCAN single point with force-theorem magnetic anisotropy, stopped by an error (40 atoms, 36 k-points, spin-polarised): 7.8 min on 16 vCPUs (Intel Xeon).", "r²SCAN single point (40 atoms, 36 k-points, spin-polarised): 63 s on 16 vCPUs (Intel Xeon).", "pymatgen, Ewald sums of magnetic dipoles: 1 s on 4 vCPUs (AMD EPYC).", "Together these used 2.3 vCPU-hours."]}}